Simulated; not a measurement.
{"material": "Fm-3m LaH₂(110) on Pnma CaSc₂O₄(001)", "family": "metals on semiconductors and insulators", "design": {"substrate": "CaSc2O4", "film": "LaH2", "fit": 1}, "method": "One abrupt interface between two stoichiometric slabs in vacuum, at 0 K, with the film strained to the substrate. Indices are on the axes of each space group's standard setting. Each crystal was relaxed beforehand in r²SCAN+rVV10 in VASP. The learned potential PET-MAD ranked its faces and endings, and with D3 chose the arrangement, and but for magnetic metals and some other magnets set the film's thinning and inner displacements and each slab's far face, which DFT holds as they are. r²SCAN+rVV10 in our DFT code (PAW, 480 eV, dipole correction) relaxed up to 6 Å on each side of the interface, and the same atoms of each slab alone, for up to three pairs of endings. The values are those of the pair with the highest work of separation less the cost of its two cuts, which is the potential's less what the bare slabs gain in DFT. Band edges are those of the unstrained bulk crystals in HSE06, plus any spin–orbit shift from r²SCAN in VASP, lined up by the atoms' potentials in each slab's middle, and followed to the interface along any field there.", "check_against_measurements": {"summary": "The barriers were compared with published measurements on 249 pairs, whatever face was measured and with a pair's two barriers related by its measured gap, and were 0.45 eV off for electrons and 0.53 for holes (root mean square), with the largest misses on wide gaps. Their differences between two substrates under one metal beat predicting none, though for electrons only narrowly without the gaps of over 5 eV, but those between two metals on one substrate didn't: they were 0.44 eV off against 0.38, though 70% of those measured at 0.2 eV or more had the right sign. The works were compared with those of 62 pairs, mostly from liquid drops on ceramics or glass and then raised by 28% (the median by which the solid metals' calculated surface energies exceed their liquids' measured surface tensions), and were 0.76 J/m² too high on average, most of all on nitrides, SiC and diamond, and their differences were worse than predicting none (1.04 against 0.54 J/m²). The dipole is unchecked. Where two metals' barriers were calculated to differ by 0.65 eV or more, the measured difference was typically a third of that, so a ranking of metals is the calculation's, and may not hold in real contacts. The 25 electron barriers that were calculated at 0.6 eV or less, with 1.5 eV or more for holes, were 0.5 eV too low on average. About a fifth of the library was added after this comparison: most of its magnets, ordered alloys and semimetals, every crystal of over 24 atoms, and those with Pr, Nd or a noble gas. Eleven electron barriers with those metals, seven of them Cr's, were then 0.77 eV off, or 0.43 without Cr on BN, which was 2.2 eV too low. Three more were stopped unfinished.", "properties": {"electron barrier": {"bar": "missed, with an error in a change of substrate of 0.63 eV, against a bar of 0.40 and 1.31 for predicting no change", "least_change_taken_as_resolved": "0.65 eV"}, "hole barrier": {"bar": "missed, with an error in a change of substrate of 0.80 eV, against a bar of 0.40 and 1.71 for predicting no change", "least_change_taken_as_resolved": "0.8 eV"}}, "failed": {"a barrier's change between two metals on one substrate": "an error of 0.44 eV, against a bar of 0.40 and 0.38 for predicting no change", "work of separation": "an error in a change of 1.04 J/m², against a bar of 0.45 and 0.54 for predicting no change"}}, "known_limit": "Against measurements of liquid metals on crystals with a gap, this method's works of separation did worse than predicting no change. They are those of ideal, clean faces, and can be many times the measured ones, above all on diamond, SiC and nitrides.", "warnings": ["Only those faces of CaSc₂O₄ that have small cells were tried, so it may have one of lower energy.", "Nothing tests how far the two crystals would react in time, or whether this interface could be grown. Other faces, endings or oxygen contents can give very different values."], "caution": "Some of these results are doubtful; see the notes after them.", "substrate": {"formula": "CaSc2O4", "space_group": "Pnma", "lattice_lengths_A": [9.422, 3.139, 11.103], "face": "(001)", "cells_in_the_ending": 1, "outer_planes_before_relaxing": "O, CaO at 0.6 Å, Sc₂ at 1.2 Å, O at 1.6 Å", "on_the_relaxed_bare_face": "each element's outermost atom lies at a depth of 0.0 Å for O, 0.8 Å for Ca and 0.9 Å for Sc", "hse06_gap_eV": 5.2, "r2scan_rvv10_gap_without_spin_orbit_coupling_eV": 3.99, "spin_orbit_coupling_included": false, "bare_ionisation_energy_eV": 6.77, "bare_electron_affinity_eV": 1.58}, "film": {"formula": "LaH2", "space_group": "Fm-3m", "lattice_lengths_A": [5.651, 5.651, 5.651], "face": "(110)", "cells_in_the_ending": 1, "outer_planes_before_relaxing": "LaH₂, LaH₂ at 2.0 Å", "on_the_relaxed_bare_face": "each element's outermost atom lies at a depth of 0.0 Å for H and 0.2 Å for La", "note": "The lattice lengths are the unstrained crystal's, and the bare levels the strained film's.", "bare_work_function_eV": 1.73}, "fit": "4 cells of LaH₂(110) on 3 of CaSc₂O₄(001), with [1-11] along [010], in 88.7 Å² and 240 atoms; the film is strained by +2.1% and −3.8% in the plane and +0.0% along its normal", "values": {"electron_barrier_eV": 0.57, "hole_barrier_eV": 4.62, "work_of_separation_J_per_m2": 0.99, "shortest_distance_across_A": 2.14, "interface_dipole_eV": -0.42}, "standard_errors": {"electron_barrier_eV": 0.2, "hole_barrier_eV": 0.2, "interface_dipole_eV": 0.2}, "definitions": {"electron_barrier_eV": "The substrate's conduction edge less the Fermi level.", "hole_barrier_eV": "The Fermi level less the substrate's valence edge.", "work_of_separation_J_per_m2": "The energy to part the interface into two relaxed slabs, with the film still strained.", "shortest_distance_across_A": "The shortest distance between an atom of the substrate and one of the film.", "interface_dipole_eV": "How far joining raises the film's levels against the substrate's, from where a common vacuum level puts them.", "standard_errors": "Rough allowances for tied endings, a field in a slab, charge in r²SCAN's bands or a semimetal's gap on the k-mesh. They aren't statistical, and leave out the method's own error."}, "search": ["the learned potential PET-MAD, with D3's dispersion, relaxed 32 placings, and has a work of separation of 1.36 J/m² for this one", "CaSc₂O₄ ends, before relaxing and in one cell of its face, in O, CaO at 0.6 Å, Sc₂ at 1.2 Å, O at 1.6 Å", "LaH₂ ends, before relaxing and in one cell of its face, in LaH₂, LaH₂ at 2.0 Å"], "other_endings": [], "bonding": "shortest distance across 2.14 Å (H–Sc, the film's atom first); contacts within 1.17 times their covalent radii and 0.7 Å of both atoms' shortest: H–Sc 1.1 per nm² at 2.14 Å, H–Ca 2.3 per nm² at 2.28–2.37 Å, La–O 6.8 per nm² at 2.50–2.75 Å, La–Sc 2.3 per nm² at 3.14–4.01 Å", "structure": {"cell_A": [[-9.418, 0.0, 0.0], [-3.139, -9.422, 0.0], [0.0, 0.0, 48.0]], "symbols": "O O Ca Sc Sc O O O O Sc Sc Ca O O O O Ca Sc Sc O O O O Sc Sc Ca O O O O Ca Sc Sc O O O O Sc Sc Ca O O O O Ca Sc Sc O O O O Sc Sc Ca O O O O Ca Sc Sc O O O O Sc Sc Ca O O O O Ca Sc Sc O O O O Sc Sc Ca O O O O Ca Sc Sc O O O O Sc Sc Ca O O O O Ca Sc Sc O O O O Sc Sc Ca O O O O Ca Sc Sc O O O O Sc Sc Ca O O O O Ca Sc Sc O O O O Sc Sc Ca O O O O Ca Sc Sc O O O O Sc Sc Ca O O O O Ca Sc Sc O O O O Sc Sc Ca O O La H H La H H La H H La H H La H H La H H La H H La H H La H H La H H La H H La H H La H H La H H La H H La H H La H H La H H La H H La H H La H H La H H La H H La H H", "substrate_atoms": 168, "positions_from_the_learned_potential_A": [[-10.2, -9.2, 7.41], [-8.63, -2.66, 7.99], [-7.06, -7.11, 8.17], [-7.06, -3.79, 8.47], [-8.63, -0.6, 8.33], [-8.63, -5.37, 8.52], [-8.63, -8.08, 9.52], [-7.06, -1.08, 9.94], [-7.06, -3.96, 10.46], [-7.06, -8.67, 10.87], [-8.63, -5.38, 10.87], [-8.63, -2.23, 11.26], [-7.06, -6.61, 11.55], [-8.63, -9.18, 12.08], [-8.63, -4.51, 12.77], [-7.06, -1.96, 13.25], [-8.63, -7.01, 13.46], [-8.63, -0.67, 13.92], [-7.06, -3.96, 13.98], [-7.06, -8.67, 14.32], [-7.06, -5.88, 14.9], [-8.63, -3.54, 15.43], [-8.63, -0.75, 16.01], [-8.63, -5.46, 16.35], [-7.06, -8.75, 16.41], [-7.06, -2.41, 16.86], [-8.63, -7.46, 17.08], [-7.06, -4.91, 17.56], [-7.06, -0.2, 18.32], [-8.63, -2.75, 18.8], [-7.06, -7.12, 19.02], [-7.06, -4.04, 19.47], [-8.63, -0.75, 19.53], [-8.63, -5.47, 19.87], [-8.63, -8.25, 20.45], [-7.06, -1.17, 20.98], [-7.06, -3.96, 21.56], [-7.06, -8.67, 21.9], [-8.63, -5.38, 21.96], [-8.63, -2.3, 22.42], [-7.06, -6.67, 22.63], [-8.63, -9.23, 23.11], [-8.65, -4.51, 23.87], [-7.06, -1.92, 24.36], [-8.63, -6.99, 24.48], [-8.64, -0.64, 25.01], [-7.05, -3.93, 24.98], [-7.06, -8.64, 25.41], [-7.07, -5.83, 25.95], [-8.63, -3.45, 26.44], [-8.55, -0.67, 27.19], [-8.61, -5.36, 27.28], [-7.08, -8.54, 27.41], [-7.08, -2.37, 27.78], [-8.6, -7.33, 28.08], [-7.07, -4.72, 28.65], [-7.06, -9.2, 7.41], [-5.49, -2.66, 7.99], [-3.92, -7.11, 8.17], [-3.92, -3.79, 8.47], [-5.49, -0.6, 8.33], [-5.49, -5.37, 8.52], [-5.49, -8.08, 9.52], [-3.92, -1.08, 9.94], [-3.92, -3.96, 10.46], [-3.92, -8.67, 10.87], [-5.49, -5.38, 10.87], [-5.49, -2.23, 11.26], [-3.92, -6.61, 11.55], [-5.49, -9.18, 12.08], [-5.49, -4.51, 12.77], [-3.92, -1.96, 13.25], [-5.49, -7.01, 13.46], [-5.49, -0.67, 13.92], [-3.92, -3.96, 13.98], [-3.92, -8.67, 14.32], [-3.92, -5.88, 14.9], [-5.49, -3.54, 15.43], [-5.49, -0.75, 16.01], [-5.49, -5.46, 16.35], [-3.92, -8.75, 16.41], [-3.92, -2.41, 16.86], [-5.49, -7.46, 17.08], [-3.92, -4.91, 17.56], [-3.92, -0.2, 18.32], [-5.49, -2.75, 18.8], [-3.92, -7.12, 19.02], [-3.92, -4.04, 19.47], [-5.49, -0.75, 19.53], [-5.49, -5.47, 19.87], [-5.49, -8.25, 20.45], [-3.92, -1.17, 20.98], [-3.92, -3.96, 21.56], [-3.92, -8.67, 21.9], [-5.49, -5.38, 21.96], [-5.49, -2.3, 22.42], [-3.92, -6.67, 22.63], [-5.49, -9.23, 23.11], [-5.47, -4.51, 23.87], [-3.92, -1.93, 24.44], [-5.48, -6.98, 24.57], [-5.5, -0.64, 25.0], [-3.92, -3.98, 25.05], [-3.93, -8.68, 25.46], [-3.89, -5.82, 26.05], [-5.53, -3.46, 26.44], [-5.54, -0.6, 27.22], [-5.51, -5.43, 27.44], [-3.95, -8.67, 27.51], [-3.95, -2.38, 27.67], [-5.49, -7.43, 27.85], [-4.05, -4.6, 28.62], [-3.92, -9.2, 7.41], [-2.35, -2.66, 7.99], [-10.2, -7.11, 8.17], [-10.2, -3.79, 8.47], [-2.35, -0.6, 8.33], [-2.35, -5.37, 8.52], [-11.77, -8.08, 9.52], [-0.78, -1.08, 9.94], [-10.2, -3.96, 10.46], [-10.2, -8.67, 10.87], [-2.35, -5.38, 10.87], [-2.35, -2.23, 11.26], [-10.2, -6.61, 11.55], [-11.77, -9.18, 12.08], [-2.35, -4.51, 12.77], [-0.78, -1.96, 13.25], [-2.35, -7.01, 13.46], [-2.35, -0.67, 13.92], [-10.2, -3.96, 13.98], [-10.2, -8.67, 14.32], [-10.2, -5.88, 14.9], [-2.35, -3.54, 15.43], [-2.35, -0.75, 16.01], [-2.35, -5.46, 16.35], [-10.2, -8.75, 16.41], [-10.2, -2.41, 16.86], [-11.77, -7.46, 17.08], [-10.2, -4.91, 17.56], [-0.78, -0.2, 18.32], [-2.35, -2.75, 18.8], [-10.2, -7.12, 19.02], [-10.2, -4.04, 19.47], [-2.35, -0.75, 19.53], [-2.35, -5.47, 19.87], [-11.77, -8.25, 20.45], [-0.78, -1.17, 20.98], [-10.2, -3.96, 21.56], [-10.2, -8.67, 21.9], [-2.35, -5.38, 21.96], [-2.35, -2.3, 22.42], [-10.2, -6.67, 22.63], [-11.77, -9.23, 23.11], [-2.36, -4.51, 23.88], [-0.8, -1.93, 24.39], [-2.37, -6.97, 24.56], [-2.35, -0.63, 25.0], [-10.22, -3.95, 25.03], [-10.2, -8.61, 25.37], [-10.23, -5.88, 26.04], [-2.31, -3.51, 26.55], [-2.4, -0.71, 27.34], [-2.36, -5.38, 27.62], [-10.18, -8.49, 27.36], [-10.15, -2.46, 27.85], [-11.78, -7.48, 28.23], [-10.06, -4.72, 28.62], [-5.49, -7.03, 40.35], [-7.85, -7.13, 40.59], [-6.26, -9.29, 40.58], [-2.35, -1.15, 38.58], [-4.74, -8.24, 38.54], [-6.24, -5.83, 38.55], [-5.48, -7.03, 36.54], [-7.89, -7.04, 36.55], [-6.22, -9.39, 36.55], [-2.34, -1.15, 34.57], [-4.73, -8.26, 34.62], [-6.25, -5.8, 34.61], [-5.55, -7.07, 32.67], [-7.98, -7.06, 32.48], [-6.32, -9.35, 32.65], [-2.41, -1.02, 30.78], [-4.8, -8.21, 30.77], [-6.44, -5.87, 30.93], [-2.35, -4.68, 40.35], [-4.71, -4.78, 40.59], [-3.12, -6.93, 40.58], [-11.76, -8.21, 38.58], [-11.01, -5.89, 38.54], [-3.1, -3.47, 38.55], [-2.34, -4.68, 36.54], [-4.75, -4.68, 36.55], [-3.08, -7.03, 36.55], [-11.76, -8.24, 34.55], [-11.02, -5.89, 34.56], [-3.1, -3.48, 34.57], [-2.29, -4.63, 32.58], [-4.72, -4.74, 32.57], [-3.14, -6.97, 32.6], [-11.9, -8.13, 30.66], [-10.97, -6.04, 30.85], [-3.14, -3.29, 30.81], [-8.62, -2.32, 40.35], [-1.57, -2.42, 40.59], [-9.4, -4.58, 40.58], [-8.63, -5.86, 38.58], [-7.88, -3.53, 38.54], [-9.38, -1.12, 38.55], [-8.62, -2.32, 36.54], [-1.61, -2.33, 36.55], [-9.36, -4.68, 36.55], [-8.63, -5.84, 34.53], [-7.89, -3.49, 34.51], [-9.35, -1.17, 34.52], [-8.56, -2.32, 32.51], [-1.55, -2.3, 32.55], [-9.29, -4.67, 32.34], [-8.68, -5.97, 30.33], [-7.49, -2.46, 30.13], [-0.59, -0.44, 29.34], [-8.62, -9.39, 40.35], [-7.85, -0.07, 40.59], [-6.26, -2.22, 40.58], [-5.49, -3.5, 38.58], [-4.74, -1.18, 38.54], [-9.38, -8.18, 38.55], [-8.62, -9.39, 36.54], [-11.03, -9.39, 36.55], [-6.22, -2.32, 36.55], [-5.49, -3.48, 34.55], [-4.75, -1.15, 34.55], [-9.36, -8.2, 34.52], [-8.69, -9.38, 32.56], [-11.06, -9.4, 32.49], [-6.13, -2.38, 32.43], [-5.43, -3.82, 30.51], [-4.57, -1.61, 29.75], [-9.51, -8.2, 30.59]], "relaxed_positions_A": [[-10.2, -9.2, 7.41], [-8.63, -2.66, 7.99], [-7.06, -7.11, 8.17], [-7.06, -3.79, 8.47], [-8.63, -0.6, 8.33], [-8.63, -5.37, 8.52], [-8.63, -8.08, 9.52], [-7.06, -1.08, 9.94], [-7.06, -3.96, 10.46], [-7.06, -8.67, 10.87], [-8.63, -5.38, 10.87], [-8.63, -2.23, 11.26], [-7.06, -6.61, 11.55], [-8.63, -9.18, 12.08], [-8.63, -4.51, 12.77], [-7.06, -1.96, 13.25], [-8.63, -7.01, 13.46], [-8.63, -0.67, 13.92], [-7.06, -3.96, 13.98], [-7.06, -8.67, 14.32], [-7.06, -5.88, 14.9], [-8.63, -3.54, 15.43], [-8.63, -0.75, 16.01], [-8.63, -5.46, 16.35], [-7.06, -8.75, 16.41], [-7.06, -2.41, 16.86], [-8.63, -7.46, 17.08], [-7.06, -4.91, 17.56], [-7.06, -0.2, 18.32], [-8.63, -2.75, 18.8], [-7.06, -7.12, 19.02], [-7.06, -4.04, 19.47], [-8.63, -0.75, 19.53], [-8.63, -5.47, 19.87], [-8.63, -8.25, 20.45], [-7.06, -1.17, 20.98], [-7.06, -3.96, 21.56], [-7.06, -8.67, 21.9], [-8.63, -5.38, 21.96], [-8.63, -2.3, 22.42], [-7.06, -6.67, 22.63], [-8.63, -9.23, 23.11], [-8.65, -4.47, 23.82], [-7.05, -1.92, 24.32], [-8.63, -7.0, 24.52], [-8.63, -0.67, 25.04], [-7.05, -3.92, 24.99], [-7.06, -8.67, 25.43], [-7.06, -5.81, 25.88], [-8.62, -3.44, 26.42], [-8.54, -0.71, 27.18], [-8.6, -5.38, 27.28], [-7.07, -8.59, 27.46], [-7.06, -2.41, 27.86], [-8.61, -7.35, 27.96], [-7.05, -4.74, 28.57], [-7.06, -9.2, 7.41], [-5.49, -2.66, 7.99], [-3.92, -7.11, 8.17], [-3.92, -3.79, 8.47], [-5.49, -0.6, 8.33], [-5.49, -5.37, 8.52], [-5.49, -8.08, 9.52], [-3.92, -1.08, 9.94], [-3.92, -3.96, 10.46], [-3.92, -8.67, 10.87], [-5.49, -5.38, 10.87], [-5.49, -2.23, 11.26], [-3.92, -6.61, 11.55], [-5.49, -9.18, 12.08], [-5.49, -4.51, 12.77], [-3.92, -1.96, 13.25], [-5.49, -7.01, 13.46], [-5.49, -0.67, 13.92], [-3.92, -3.96, 13.98], [-3.92, -8.67, 14.32], [-3.92, -5.88, 14.9], [-5.49, -3.54, 15.43], [-5.49, -0.75, 16.01], [-5.49, -5.46, 16.35], [-3.92, -8.75, 16.41], [-3.92, -2.41, 16.86], [-5.49, -7.46, 17.08], [-3.92, -4.91, 17.56], [-3.92, -0.2, 18.32], [-5.49, -2.75, 18.8], [-3.92, -7.12, 19.02], [-3.92, -4.04, 19.47], [-5.49, -0.75, 19.53], [-5.49, -5.47, 19.87], [-5.49, -8.25, 20.45], [-3.92, -1.17, 20.98], [-3.92, -3.96, 21.56], [-3.92, -8.67, 21.9], [-5.49, -5.38, 21.96], [-5.49, -2.3, 22.42], [-3.92, -6.67, 22.63], [-5.49, -9.23, 23.11], [-5.47, -4.47, 23.82], [-3.91, -1.93, 24.4], [-5.48, -7.01, 24.61], [-5.49, -0.66, 25.02], [-3.91, -3.98, 25.04], [-3.92, -8.71, 25.46], [-3.88, -5.83, 25.97], [-5.52, -3.47, 26.41], [-5.53, -0.66, 27.17], [-5.5, -5.44, 27.42], [-3.94, -8.71, 27.53], [-3.94, -2.42, 27.7], [-5.48, -7.45, 27.74], [-4.04, -4.63, 28.55], [-3.92, -9.2, 7.41], [-2.35, -2.66, 7.99], [-10.2, -7.11, 8.17], [-10.2, -3.79, 8.47], [-2.35, -0.6, 8.33], [-2.35, -5.37, 8.52], [-11.77, -8.08, 9.52], [-0.78, -1.08, 9.94], [-10.2, -3.96, 10.46], [-10.2, -8.67, 10.87], [-2.35, -5.38, 10.87], [-2.35, -2.23, 11.26], [-10.2, -6.61, 11.55], [-11.77, -9.18, 12.08], [-2.35, -4.51, 12.77], [-0.78, -1.96, 13.25], [-2.35, -7.01, 13.46], [-2.35, -0.67, 13.92], [-10.2, -3.96, 13.98], [-10.2, -8.67, 14.32], [-10.2, -5.88, 14.9], [-2.35, -3.54, 15.43], [-2.35, -0.75, 16.01], [-2.35, -5.46, 16.35], [-10.2, -8.75, 16.41], [-10.2, -2.41, 16.86], [-11.77, -7.46, 17.08], [-10.2, -4.91, 17.56], [-0.78, -0.2, 18.32], [-2.35, -2.75, 18.8], [-10.2, -7.12, 19.02], [-10.2, -4.04, 19.47], [-2.35, -0.75, 19.53], [-2.35, -5.47, 19.87], [-11.77, -8.25, 20.45], [-0.78, -1.17, 20.98], [-10.2, -3.96, 21.56], [-10.2, -8.67, 21.9], [-2.35, -5.38, 21.96], [-2.35, -2.3, 22.42], [-10.2, -6.67, 22.63], [-11.77, -9.23, 23.11], [-2.35, -4.48, 23.83], [-0.79, -1.93, 24.35], [-2.35, -6.98, 24.59], [-2.34, -0.66, 25.03], [-10.21, -3.94, 25.04], [-10.2, -8.63, 25.4], [-10.21, -5.85, 25.95], [-2.31, -3.51, 26.51], [-2.4, -0.75, 27.33], [-2.35, -5.4, 27.61], [-10.17, -8.57, 27.4], [-10.12, -2.51, 27.98], [-11.78, -7.48, 28.12], [-10.06, -4.78, 28.54], [-5.51, -7.04, 40.31], [-7.87, -7.14, 40.56], [-6.29, -9.3, 40.55], [-2.37, -1.15, 38.55], [-4.76, -8.25, 38.51], [-6.26, -5.83, 38.52], [-5.51, -7.04, 36.51], [-7.92, -7.05, 36.51], [-6.24, -9.4, 36.51], [-2.36, -1.16, 34.55], [-4.76, -8.27, 34.61], [-6.27, -5.8, 34.6], [-5.59, -7.07, 32.65], [-8.0, -7.1, 32.45], [-6.35, -9.39, 32.65], [-2.46, -0.96, 30.73], [-4.87, -8.17, 30.7], [-6.43, -5.93, 30.86], [-2.37, -4.68, 40.31], [-4.73, -4.78, 40.56], [-3.15, -6.94, 40.55], [-11.79, -8.22, 38.55], [-11.04, -5.89, 38.51], [-3.13, -3.48, 38.52], [-2.37, -4.69, 36.51], [-4.78, -4.69, 36.51], [-3.1, -7.04, 36.51], [-11.79, -8.25, 34.52], [-11.06, -5.89, 34.53], [-3.11, -3.48, 34.55], [-2.31, -4.62, 32.54], [-4.72, -4.77, 32.6], [-3.16, -6.93, 32.6], [-11.97, -8.06, 30.65], [-11.04, -5.99, 30.77], [-3.1, -3.26, 30.7], [-8.65, -2.33, 40.31], [-1.6, -2.43, 40.56], [-9.42, -4.59, 40.55], [-8.65, -5.87, 38.55], [-7.9, -3.54, 38.51], [-9.4, -1.12, 38.52], [-8.65, -2.33, 36.51], [-1.64, -2.33, 36.51], [-9.38, -4.68, 36.51], [-8.66, -5.86, 34.48], [-7.94, -3.5, 34.48], [-9.35, -1.19, 34.5], [-8.59, -2.34, 32.48], [-1.59, -2.26, 32.52], [-9.3, -4.67, 32.34], [-8.71, -6.03, 30.35], [-7.48, -2.56, 30.19], [-0.6, -0.42, 29.33], [-8.65, -9.39, 40.31], [-7.87, -0.07, 40.56], [-6.29, -2.23, 40.55], [-5.51, -3.51, 38.55], [-4.76, -1.18, 38.51], [-9.4, -8.19, 38.52], [-8.65, -9.4, 36.51], [-11.06, -9.4, 36.51], [-6.24, -2.33, 36.51], [-5.51, -3.48, 34.52], [-4.78, -1.14, 34.51], [-9.36, -8.24, 34.46], [-8.71, -9.4, 32.46], [-11.11, -9.41, 32.41], [-6.17, -2.41, 32.41], [-5.4, -3.92, 30.53], [-4.67, -1.67, 29.72], [-9.59, -8.25, 30.47]], "largest_force_eV_per_A": 0.04}, "notes_on_the_results": {"warnings": ["The Fermi level has reached r²SCAN's own conduction band, whose carriers hold it back, so the barriers are less sure. The edges are read just behind the relaxed atoms.", "The joined cell has rearranged, moving an atom of H in LaH₂ by 1.5 Å, and another search could end elsewhere."]}, "run_times": ["structure search with the learned potential PET-MAD and D3 (240 atoms): 420 s on 16 vCPUs (AMD EPYC).", "r²SCAN+rVV10 potentials and edges of a bulk crystal in our DFT code (28 atoms): 17 s on 16 vCPUs (Intel Xeon).", "HSE06 band edges of a bulk crystal in our DFT code (28 atoms): 17 s on 60 vCPUs (AMD EPYC).", "r²SCAN+rVV10 relaxation of a slab in our DFT code, 3 runs (72 to 240 atoms): 56 to 564 s each on 16 vCPUs (Intel Xeon).", "r²SCAN+rVV10 single point of a slab in our DFT code (240 atoms): 229 s on 60 vCPUs (AMD EPYC).", "r²SCAN+rVV10 single point of a slab in our DFT code, 2 runs (72 to 168 atoms): 86 to 627 s each on 16 vCPUs (Intel Xeon)."]}